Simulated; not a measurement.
{"formula": "Ba7Ta3O15", "space_group": "P1", "property": "magnetic ground state among collinear orders", "method": {"name": "r²SCAN", "program": "dft", "known_error": "On insulators without a U in our tests, it told rightly whether a magnet has a net moment or is an antiferromagnet in 124 of 135, missed measured ordered moments by 0.4 μB on average, and gave an order to 9 of 22 that really have none. Its competing phases and elements may have used one too. Put on one zero, their energies agreed within 0.13 meV per atom in nine of ten, but about one magnetic run in fifty ended in another state."}, "notes": ["The moments are spins alone, and a site's is that within a sphere whose radius is about 0.4 of its atom's shortest bond.", "A label such as O3 counts that element's sites, in the structure's order.", "The values with spin–orbit coupling rest on a further run, with no atom moved and the spins started along c. All the others leave it out.", "Where the moments lie on non-metals, the gap in r²SCAN can be far narrower than a hybrid functional's."], "caution": "Some of these results are doubtful; see the notes after them.", "values": {"magnetic_order": "ferromagnetic", "kind_of_order_is_decided_in_this_method": false, "net_moment_μB_per_formula_unit": 1.0, "magnetisation_T": 0.028, "site_moments_μB": {"O3": 0.42, "O14": 0.47, "O20": 0.49, "O22": 0.4}, "with_spin_orbit": {"sizes_of_spin_moments_μB": {"O": {"from": 0.0, "to": 0.49}}, "net_spin_moment_μB_per_formula_unit": 1.0}, "without_it_on_the_same_k_points": {"sizes_of_spin_moments_μB": {"O": {"from": 0.0, "to": 0.49}}, "net_spin_moment_μB_per_formula_unit": 1.0}, "list_of_orders": [{"order": "spins opposed in all of the O14–O22 pairs at 5.79 Å, all of the O14–O20 pairs at 7.28 Å and none of the O14–O22 pairs at 7.60 Å", "energy_meV_per_magnetic_atom": -0.2}, {"order": "spins opposed in all of the O14–O22 pairs at 5.79 Å, all of the O14–O20 pairs at 7.28 Å and all of the O14–O22 pairs at 7.60 Å", "energy_meV_per_magnetic_atom": -0.2}, {"order": "spins opposed in none of the O14–O22 pairs at 5.79 Å, all of the O14–O20 pairs at 7.28 Å and all of the O14–O22 pairs at 7.60 Å", "energy_meV_per_magnetic_atom": -0.2}, {"order": "parallel spins", "energy_meV_per_magnetic_atom": 0}]}, "structure": {"cell": {"a": 9.007, "b": 10.622, "c": 10.641, "alpha": 79.57, "beta": 64.62, "gamma": 64.59}, "sites": [["Ba", "1a", 0, 0, 0], ["Ba", "1a", -0.0202, 0.9268, 0.6556], ["Ba", "1a", 0.0643, 0.1371, 0.2728], ["Ba", "1a", 0.1602, 0.332, 0.84], ["Ba", "1a", 0.1733, 0.4689, 0.1727], ["Ba", "1a", 0.2986, 0.5133, 0.4324], ["Ba", "1a", 0.3932, 0.7207, 0.0558], ["Ba", "1a", 0.4093, 0.9215, 0.6488], ["Ba", "1a", 0.5027, 0.1258, 0.2655], ["Ba", "1a", 0.6323, 0.1729, 0.5311], ["Ba", "1a", 0.6625, 0.3238, 0.856], ["Ba", "1a", 0.7265, 0.5164, 0.4435], ["Ba", "1a", 0.8129, 0.6518, 0.7078], ["Ba", "1a", 0.8212, 0.7292, 0.0651], ["Ta", "1a", 0.0886, 0.2238, 0.5696], ["Ta", "1a", 0.312, 0.6158, 0.7481], ["Ta", "1a", 0.4059, 0.8236, 0.3522], ["Ta", "1a", 0.4842, 0.0419, 0.958], ["Ta", "1a", 0.7188, 0.4259, 0.1355], ["Ta", "1a", 0.9345, 0.8238, 0.3555], ["O", "1a", 0.0444, 0.757, 0.1625], ["O", "1a", 0.0629, 0.0976, 0.7326], ["O", "1a", 0.1309, 0.5811, 0.708], ["O", "1a", 0.14, 0.826, 0.3619], ["O", "1a", 0.1539, 0.2983, 0.3801], ["O", "1a", 0.1444, 0.792, 0.8286], ["O", "1a", 0.2495, 0.0081, 0.4444], ["O", "1a", 0.3347, -0.025, 0.9274], ["O", "1a", 0.2962, 0.5026, 0.9052], ["O", "1a", 0.3294, 0.1886, 0.557], ["O", "1a", 0.3234, 0.1962, 0.0821], ["O", "1a", 0.3462, 0.7317, 0.5378], ["O", "1a", 0.4271, 0.9153, 0.166], ["O", "1a", 0.4283, 0.444, 0.6239], ["O", "1a", 0.4964, 0.4307, 0.1338], ["O", "1a", 0.5231, 0.1556, 0.8021], ["O", "1a", 0.5175, 0.6407, 0.2605], ["O", "1a", 0.5368, 0.6213, 0.7149], ["O", "1a", 0.6174, 0.8238, 0.3449], ["O", "1a", 0.7063, 0.8659, 0.8731], ["O", "1a", 0.6578, 0.3495, 0.3242], ["O", "1a", 0.6949, 0.0293, 0.9948], ["O", "1a", 0.7335, 0.5574, 0.9745], ["O", "1a", 0.7642, 0.8891, 0.547], ["O", "1a", 0.8335, 0.0135, 0.2883], ["O", "1a", 0.8809, 0.2655, 0.0267], ["O", "1a", 0.8954, 0.4684, 0.1641], ["O", "1a", 0.8858, 0.209, 0.5529], ["O", "1a", 0.9556, 0.3857, 0.6783], ["O", "1a", 0.9594, 0.6332, 0.4192]], "relaxed_in": "r²SCAN", "starting_structure": "a guess, made by putting other elements into another crystal's structure, and relaxing or resizing it with learned potentials"}, "ground_state": {"method": "r²SCAN", "program": "dft", "energy_above_hull_meV_per_atom": 21}, "notes_on_the_results": {"notes": ["By their coarse meshes of k-points, the list's energies can be several meV off.", "The lowest orders that were compared lie within 1 meV per magnetic atom of each other, so in this method the crystal would order only below about 10 K, if at all, unless other pairs of spins couple more strongly.", "The crystal's relaxation moved far from the starting structure.", "The magnetic order is undecided, since the lowest states are too close to rank with confidence. One of them has opposed spins and no net moment, and the values are for another.", "This is the lowest state found from 35 collinear starts. The list's distances and energies, per magnetic atom, are from rougher runs with fewer k-points, on the structure relaxed from parallel spins. With the full k-points, and relaxed only where that promised a gain, the best other state lies within 0.1 meV per magnetic atom of it. In the rougher runs, an opposed order at 0.0 meV per magnetic atom has a gap in r²SCAN that is 0.05 eV wider than parallel spins'. The list leaves out further states, from −0.2 up. The atoms that count as magnetic here are 13% of the O."]}}